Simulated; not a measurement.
{"formula": "Sr5Au6", "space_group": "Cmmm", "property": "plasma frequency and Fermi velocity", "method": {"name": "r²SCAN", "program": "The DFT code and BoltzTraP2 26.3.1", "known_error": "In our tests on 28 metals, its plasma frequencies missed the measured ones by 13% in the median and were mostly too high, most of all in the magnets Fe and FeSn, at 1.7 and 2.6 times the measured."}, "notes": ["BoltzTraP2 interpolated the bands from 2008 irreducible k-points. The sums over the Fermi surface are at 300 K, without spin–orbit coupling. The plasma frequency is Drude's, unscreened. All electrons are taken to have one mean free path λ, which isn't calculated. Correlations that make electrons heavier are left out."], "structure": {"cell": {"a": 4.617, "b": 32.05, "c": 4.256}, "sites": [["Sr", "2a", 0, 0, 0], ["Sr", "4i", 0, 0.3839, 0], ["Sr", "4j", 0, 0.1982, 0.5], ["Au", "4i", 0, 0.2782, 0], ["Au", "4j", 0, 0.0958, 0.5], ["Au", "4j", 0, 0.4574, 0.5]], "relaxed_in": "r²SCAN", "starting_structure": "a guess, made by putting other elements into another crystal's structure, and relaxing or resizing it with learned potentials"}, "values": {"plasma_frequency_eV": 3.62, "rms_fermi_velocity_1e5_m_per_s": 6.03, "resistivity_times_mean_free_path_1e-16_ohm_m2": 24.9, "lowest_plasma_frequency_eV": 2.8, "highest_plasma_frequency_eV": 4.47, "resistivity_times_mean_free_path_along_best_axis_1e-16_ohm_m2": 16.8, "resistivity_times_mean_free_path_along_worst_axis_1e-16_ohm_m2": 38.6}, "ground_state": {"method": "r²SCAN", "program": "dft", "energy_above_hull_meV_per_atom": 2, "magnetic_order": "none"}, "notes_on_the_results": {"notes": ["The plasma frequency is 4.47 eV along a, 3.39 along c and 2.80 along b, with a root mean square of 3.62. On their own k-mesh, these sums have 0.39 states per eV and atom at the Fermi level.", "The resistivity times λ is 16.8 × 10⁻¹⁶ Ω m² along a, 28.3 along c and 38.6 along b, with a harmonic mean of 24.9."]}, "run_times": {"this_property": ["r²SCAN single point with band energies, 10 runs (11 atoms, 140 k-points): from 13 s (bands at 56 k-points) to 47 s (bands at 1,004 k-points) on 16 vCPUs (AMD EPYC), summing to 5.4 min.", "BoltzTraP2, band interpolation and Boltzmann transport, 5 runs (11 atoms, 5 bands): from 5 s (56 irreducible k-points) to 24 s (2,008 irreducible k-points) on 4 vCPUs (Intel Xeon), summing to 48 s.", "Together these used 90 vCPU-minutes."]}}